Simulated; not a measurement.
{"material": "I4/mmm Sr₄As₂O(001) on P3₁21 GeO₂(10-11)", "family": "junctions of semiconductors and insulators", "design": {"substrate": "GeO2 P3_121", "film": "Sr4As2O", "fit": 1}, "method": "One abrupt interface between two stoichiometric slabs in vacuum, at 0 K, with the film strained to the substrate. Indices are on the axes of each space group's standard setting. Each crystal was relaxed beforehand in r²SCAN+rVV10 in VASP. The learned potential PET-MAD ranked its faces and endings, and with D3 chose the arrangement, and but for magnetic metals and some other magnets set the film's thinning and inner displacements and each slab's far face, which DFT holds as they are. r²SCAN+rVV10 in our DFT code (PAW, 480 eV, dipole correction) relaxed up to 6 Å on each side of the interface, and the same atoms of each slab alone, for up to three pairs of endings. The values are those of the pair with the highest work of separation less the cost of its two cuts, which is the potential's less what the bare slabs gain in DFT. That pair's bare substrate is then looked up in a table, made once beforehand, of the slabs that this library's calculations relaxed for the same cut of that face. The lowest in the same cell and on the same k-mesh is taken, unless one on another mesh, or in a smaller cell that tiles this one, is clearly lower. Any with more paired anions is passed over. The table's slab is run as it stands, in this cell and on this k-mesh, and here it's 0.22 J/m² lower than the search's own. So the work of separation, the substrate's bare levels and the dipole are that slab's. The bare film is the search's own, and may not be its lowest. The field that carries the joined cell's band edges to the interface is still fitted with the search's own slab. Band edges are those of the unstrained bulk crystals in HSE06, plus any spin–orbit shift, lined up by the atoms' potentials in each slab's middle, and followed to the interface along any field there. The spin–orbit shifts of GeO₂ and Sr₄As₂O are from r²SCAN in VASP. A bare slab's levels follow its field only until a band edge reaches the Fermi level, but the dipole follows it all the way, as the joined cell's levels do.", "check_against_measurements": {"summary": "The valence offsets were compared with published measurements on 103 pairs, whatever face was measured, and the conduction offsets on 40, many of them derived from measured gaps. They were 0.91 and 0.93 eV off (root mean square). Half of the valence offsets were within 0.38 eV, but 19 missed by over 1 eV, and the worst by 3.9 eV. Sorted afterwards, those with a face that is said to be made neutral by a partly filled plane, or with a warning of a field, did no better than predicting no change, and those with a gap of over 6 eV were about 1.2 eV off. The work and the dipole are unchecked. About a fifth of the library was added after this comparison: most of its magnets, ordered alloys and semimetals, every crystal of over 24 atoms, and those with Pr, Nd or a noble gas.", "properties": {"valence offset": {"bar": "missed, with a mean error in a change of 0.92 eV, against a bar of 0.35 and 1.76 for predicting no change", "least_change_taken_as_resolved": "0.95 eV"}, "conduction offset": {"bar": "missed, with a mean error in a change of 0.70 eV, against a bar of 0.35 and 1.42 for predicting no change", "least_change_taken_as_resolved": "0.95 eV"}}}, "known_limit": "Our DFT code often warns that a k-mesh, which is shifted off Γ, lacks the crystal's symmetry. For 107 bulk crystals with that warning, the HSE06 gaps were within 0.1 eV of VASP's. Its effect on the slabs is untested.", "warnings": ["Nothing tests how far the two crystals would react in time, or whether this interface could be grown. Other faces, endings or oxygen contents can give very different values."], "caution": "Some of these results are doubtful; see the notes after them.", "substrate": {"formula": "GeO2", "space_group": "P3_121", "lattice_lengths_A": [4.927, 4.927, 5.651], "face": "(10-11)", "cells_in_the_ending": 1, "outer_planes_before_relaxing": "O, GeO at 0.9 Å, GeO₂ at 1.3 Å, GeO at 1.8 Å", "on_the_relaxed_bare_face": "each element's outermost atom lies at a depth of 0.0 Å for O and 1.1 Å for Ge", "hse06_gap_eV": 5.43, "r2scan_rvv10_gap_without_spin_orbit_coupling_eV": 4.14, "spin_orbit_coupling_included": true, "bare_ionisation_energy_eV": 9.5, "bare_electron_affinity_eV": 4.06}, "film": {"formula": "Sr4As2O", "space_group": "I4/mmm", "lattice_lengths_A": [4.839, 4.839, 16.302], "face": "(001)", "cells_in_the_ending": 1, "outer_planes_before_relaxing": "Sr, As at 0.6 Å, Sr₂O at 2.8 Å", "on_the_relaxed_bare_face": "each element's outermost atom lies at a depth of 0.0 Å for Sr, 0.5 Å for As and 2.6 Å for O", "note": "The lattice lengths are the unstrained crystal's, and the bare levels the strained film's.", "hse06_gap_eV": 1.75, "r2scan_rvv10_gap_without_spin_orbit_coupling_eV": 1.52, "spin_orbit_coupling_included": true, "bare_ionisation_energy_eV": 3.72, "bare_electron_affinity_eV": 1.98}, "fit": "3 cells of Sr₄As₂O(001) on 2 of GeO₂(10-11), with [010] along [1-210], in 69.8 Å² and 171 atoms; the film is strained by +1.8% and −2.4% in the plane and +0.4% along its normal", "values": {"valence_offset_eV": 4.41, "conduction_offset_eV": 0.72, "work_of_separation_J_per_m2": 1.32, "shortest_distance_across_A": 2.31, "interface_dipole_eV": -1.4, "alignment": "staggered (type II), with the lower conduction edge in GeO₂ and the higher valence edge in Sr₄As₂O"}, "standard_errors": {}, "definitions": {"valence_offset_eV": "The film's valence edge less the substrate's.", "conduction_offset_eV": "The film's conduction edge less the substrate's.", "work_of_separation_J_per_m2": "The energy to part the interface into two relaxed slabs, with the film still strained.", "shortest_distance_across_A": "The shortest distance between an atom of the substrate and one of the film.", "interface_dipole_eV": "How far joining raises the film's levels against the substrate's, from where a common vacuum level puts them."}, "search": ["the learned potential PET-MAD, with D3's dispersion, relaxed 32 placings, and has a work of separation of 1.99 J/m² for this one, against its own bare slabs", "GeO₂ ends, before relaxing and in one cell of its face, in O, GeO at 0.9 Å, GeO₂ at 1.3 Å, GeO at 1.8 Å", "Sr₄As₂O ends, before relaxing and in one cell of its face, in Sr, As at 0.6 Å, Sr₂O at 2.8 Å"], "other_endings": [], "bonding": "shortest distance across 2.31 Å (Sr–O, the film's atom first); contacts within 1.17 times their covalent radii and 0.7 Å of both atoms' shortest: Sr–O 14.3 per nm² at 2.31–2.97 Å, As–Ge 2.9 per nm² at 2.38–2.42 Å", "structure": {"cell_A": [[4.927, 0.0, 0.0], [0.0, 14.162, 0.0], [0.0, 0.0, 57.6]], "symbols": "O O Ge O Ge O Ge O O O O Ge O Ge O Ge O O O O Ge O Ge O Ge O O O O Ge O Ge O Ge O O O O Ge O Ge O Ge O O O O Ge O Ge O Ge O O O O Ge O Ge O Ge O O O O Ge O Ge O Ge O O O O Ge O Ge O Ge O O O O Ge O Ge O Ge O O O O Ge O Ge O Ge O O O O Ge O Ge O Ge O O Sr As Sr Sr O As Sr Sr As Sr Sr O As Sr Sr As Sr Sr O As Sr Sr As Sr Sr O As Sr Sr As Sr Sr O As Sr Sr As Sr Sr O As Sr Sr As Sr Sr O As Sr Sr As Sr Sr O As Sr Sr As Sr Sr O As Sr", "substrate_atoms": 108, "positions_from_the_learned_potential_A": [[1.52, 1.93, 7.09], [4.48, 4.03, 7.8], [3.96, 14.14, 9.19], [2.32, 5.78, 8.39], [0.6, 2.66, 8.25], [4.75, 6.81, 8.94], [3.93, 5.26, 8.84], [4.39, 1.62, 9.25], [1.4, 3.35, 9.73], [3.9, 4.8, 10.55], [1.8, 6.72, 11.15], [1.16, 2.75, 11.32], [2.0, 1.22, 11.62], [2.81, 5.28, 11.79], [4.5, 2.46, 12.01], [3.62, 1.0, 12.21], [1.73, 4.05, 12.36], [3.76, 5.78, 13.14], [3.76, 0.46, 13.85], [1.73, 2.19, 14.64], [3.56, 5.3, 14.82], [4.37, 3.77, 15.1], [2.73, 0.87, 15.2], [1.91, 5.05, 15.3], [1.1, 3.52, 15.59], [4.19, 6.62, 15.76], [3.76, 1.27, 16.55], [1.3, 3.04, 17.26], [4.19, 4.77, 18.05], [3.56, 0.79, 18.22], [1.91, 6.34, 18.51], [0.26, 3.44, 18.61], [1.91, 0.54, 18.7], [3.56, 6.09, 18.99], [4.19, 2.12, 19.17], [1.3, 3.85, 19.95], [3.76, 5.61, 20.66], [4.1, 0.23, 21.57], [1.07, 3.34, 21.6], [1.84, 1.8, 21.87], [2.82, 5.88, 22.09], [4.35, 3.1, 22.13], [3.47, 1.61, 22.44], [1.79, 4.56, 22.61], [4.09, 6.05, 23.32], [3.47, 1.35, 24.16], [2.13, 2.98, 26.33], [3.97, 5.78, 25.03], [4.78, 4.5, 25.96], [2.86, 1.43, 25.78], [2.26, 5.67, 25.37], [1.55, 4.64, 26.59], [1.78, 0.02, 26.04], [4.21, 1.3, 26.81], [3.99, 9.01, 7.09], [2.02, 11.11, 7.8], [1.49, 7.06, 9.19], [4.78, 12.87, 8.39], [3.07, 9.74, 8.25], [2.28, 13.89, 8.94], [1.46, 12.34, 8.84], [1.93, 8.7, 9.25], [3.87, 10.43, 9.73], [1.43, 11.88, 10.55], [4.27, 13.8, 11.15], [3.62, 9.83, 11.32], [4.47, 8.3, 11.62], [0.34, 12.36, 11.79], [2.04, 9.54, 12.01], [1.15, 8.08, 12.21], [4.19, 11.13, 12.36], [1.3, 12.86, 13.14], [1.3, 7.54, 13.85], [4.19, 9.28, 14.64], [1.1, 12.38, 14.82], [1.91, 10.85, 15.1], [0.26, 7.95, 15.2], [4.37, 12.13, 15.3], [3.56, 10.6, 15.59], [1.73, 13.71, 15.76], [1.3, 8.36, 16.55], [3.76, 10.12, 17.26], [1.73, 11.85, 18.05], [1.1, 7.87, 18.22], [4.37, 13.42, 18.51], [2.73, 10.52, 18.61], [4.37, 7.62, 18.7], [1.1, 13.17, 18.99], [1.73, 9.2, 19.17], [3.76, 10.93, 19.95], [1.3, 12.69, 20.66], [1.83, 7.26, 21.7], [3.64, 10.4, 21.61], [4.43, 8.89, 22.04], [0.24, 13.08, 21.99], [1.96, 10.17, 22.02], [1.19, 8.68, 22.46], [4.27, 11.7, 22.59], [1.2, 13.54, 23.39], [1.47, 8.46, 24.18], [4.07, 9.76, 25.55], [1.15, 12.91, 24.99], [2.05, 11.43, 25.2], [0.55, 8.7, 25.61], [4.53, 12.59, 25.79], [3.43, 11.24, 26.3], [4.51, 7.2, 25.88], [1.28, 8.82, 27.14], [4.5, 3.53, 50.51], [2.03, 1.16, 49.97], [2.03, 3.52, 47.79], [4.49, 1.16, 47.74], [4.5, 3.52, 47.91], [2.03, 1.16, 45.5], [4.5, 12.96, 44.89], [2.03, 1.16, 42.38], [4.5, 3.52, 41.77], [4.5, 1.16, 39.54], [2.03, 3.52, 39.54], [2.03, 1.16, 39.54], [4.5, 3.52, 37.32], [2.03, 1.16, 36.71], [4.5, 3.52, 34.2], [2.03, 1.16, 33.59], [1.99, 3.48, 31.51], [4.49, 1.17, 31.47], [4.46, 3.58, 31.75], [1.99, 1.29, 29.53], [0.15, 13.67, 28.0], [4.5, 12.97, 50.51], [2.03, 10.6, 49.97], [2.03, 12.96, 47.79], [4.49, 10.6, 47.74], [4.5, 12.96, 47.91], [2.03, 10.6, 45.5], [4.5, 8.24, 44.89], [2.03, 10.6, 42.38], [4.5, 12.96, 41.77], [4.5, 10.6, 39.54], [2.03, 12.96, 39.54], [2.03, 10.6, 39.54], [4.5, 12.96, 37.32], [2.03, 10.6, 36.71], [4.5, 12.96, 34.2], [2.03, 10.6, 33.59], [2.09, 13.05, 31.36], [4.57, 10.64, 31.24], [4.56, 12.92, 31.77], [3.06, 11.29, 28.66], [3.4, 8.19, 27.8], [4.5, 8.25, 50.51], [2.03, 5.88, 49.97], [2.03, 8.24, 47.79], [4.49, 5.88, 47.74], [4.5, 8.24, 47.91], [2.03, 5.88, 45.5], [4.5, 3.52, 44.89], [2.03, 5.88, 42.38], [4.5, 8.24, 41.77], [4.5, 5.88, 39.54], [2.03, 8.24, 39.54], [2.03, 5.88, 39.54], [4.5, 8.24, 37.32], [2.03, 5.88, 36.71], [4.5, 8.24, 34.2], [2.03, 5.88, 33.59], [2.01, 8.23, 31.56], [4.46, 5.83, 31.13], [4.47, 8.22, 31.53], [1.86, 5.47, 28.87], [4.19, 3.1, 28.24]], "relaxed_positions_A": [[1.52, 1.93, 7.09], [4.48, 4.03, 7.8], [3.96, 14.14, 9.19], [2.32, 5.78, 8.39], [0.6, 2.66, 8.25], [4.75, 6.81, 8.94], [3.93, 5.26, 8.84], [4.39, 1.62, 9.25], [1.4, 3.35, 9.73], [3.9, 4.8, 10.55], [1.8, 6.72, 11.15], [1.16, 2.75, 11.32], [2.0, 1.22, 11.62], [2.81, 5.28, 11.79], [4.5, 2.46, 12.01], [3.62, 1.0, 12.21], [1.73, 4.05, 12.36], [3.76, 5.78, 13.14], [3.76, 0.46, 13.85], [1.73, 2.19, 14.64], [3.56, 5.3, 14.82], [4.37, 3.77, 15.1], [2.73, 0.87, 15.2], [1.91, 5.05, 15.3], [1.1, 3.52, 15.59], [4.19, 6.62, 15.76], [3.76, 1.27, 16.55], [1.3, 3.04, 17.26], [4.19, 4.77, 18.05], [3.56, 0.79, 18.22], [1.91, 6.34, 18.51], [0.26, 3.44, 18.61], [1.91, 0.54, 18.7], [3.56, 6.09, 18.99], [4.19, 2.12, 19.17], [1.3, 3.85, 19.95], [3.76, 5.61, 20.66], [4.11, 0.23, 21.55], [1.07, 3.33, 21.61], [1.86, 1.79, 21.84], [2.83, 5.89, 22.1], [4.35, 3.09, 22.13], [3.47, 1.59, 22.45], [1.8, 4.57, 22.6], [4.1, 6.08, 23.31], [3.46, 1.31, 24.15], [2.13, 2.98, 26.27], [3.98, 5.8, 25.02], [4.79, 4.5, 25.92], [2.87, 1.43, 25.8], [2.26, 5.67, 25.31], [1.57, 4.65, 26.56], [1.8, 0.01, 26.05], [4.26, 1.33, 26.77], [3.99, 9.01, 7.09], [2.02, 11.11, 7.8], [1.49, 7.06, 9.19], [4.78, 12.87, 8.39], [3.07, 9.74, 8.25], [2.28, 13.89, 8.94], [1.46, 12.34, 8.84], [1.93, 8.7, 9.25], [3.87, 10.43, 9.73], [1.43, 11.88, 10.55], [4.27, 13.8, 11.15], [3.62, 9.83, 11.32], [4.47, 8.3, 11.62], [0.34, 12.36, 11.79], [2.04, 9.54, 12.01], [1.15, 8.08, 12.21], [4.19, 11.13, 12.36], [1.3, 12.86, 13.14], [1.3, 7.54, 13.85], [4.19, 9.28, 14.64], [1.1, 12.38, 14.82], [1.91, 10.85, 15.1], [0.26, 7.95, 15.2], [4.37, 12.13, 15.3], [3.56, 10.6, 15.59], [1.73, 13.71, 15.76], [1.3, 8.36, 16.55], [3.76, 10.12, 17.26], [1.73, 11.85, 18.05], [1.1, 7.87, 18.22], [4.37, 13.42, 18.51], [2.73, 10.52, 18.61], [4.37, 7.62, 18.7], [1.1, 13.17, 18.99], [1.73, 9.2, 19.17], [3.76, 10.93, 19.95], [1.3, 12.69, 20.66], [1.83, 7.26, 21.66], [3.63, 10.4, 21.62], [4.43, 8.88, 22.0], [0.25, 13.08, 22.01], [1.95, 10.16, 22.0], [1.18, 8.67, 22.46], [4.27, 11.7, 22.58], [1.2, 13.54, 23.39], [1.47, 8.42, 24.15], [4.1, 9.78, 25.51], [1.16, 12.9, 25.01], [2.07, 11.43, 25.16], [0.56, 8.7, 25.6], [4.53, 12.6, 25.79], [3.44, 11.23, 26.29], [4.5, 7.21, 25.87], [1.31, 8.81, 27.11], [4.54, 3.55, 50.46], [2.07, 1.17, 49.92], [2.08, 3.54, 47.74], [4.54, 1.18, 47.7], [4.54, 3.54, 47.86], [2.08, 1.18, 45.45], [4.54, 12.98, 44.84], [2.08, 1.18, 42.33], [4.54, 3.54, 41.72], [4.54, 1.18, 39.5], [2.08, 3.54, 39.5], [2.08, 1.18, 39.5], [4.54, 3.54, 37.27], [2.08, 1.18, 36.66], [4.54, 3.54, 34.15], [2.08, 1.18, 33.54], [2.04, 3.48, 31.47], [4.54, 1.19, 31.43], [4.5, 3.59, 31.67], [2.07, 1.28, 29.45], [0.09, 13.67, 28.03], [4.54, 12.99, 50.46], [2.07, 10.62, 49.92], [2.08, 12.98, 47.74], [4.54, 10.62, 47.7], [4.54, 12.98, 47.86], [2.08, 10.62, 45.45], [4.54, 8.26, 44.84], [2.08, 10.62, 42.33], [4.54, 12.98, 41.72], [4.54, 10.62, 39.5], [2.08, 12.98, 39.5], [2.08, 10.62, 39.5], [4.54, 12.98, 37.27], [2.08, 10.62, 36.66], [4.54, 12.98, 34.15], [2.08, 10.62, 33.54], [2.14, 13.08, 31.36], [4.61, 10.67, 31.16], [4.61, 12.94, 31.7], [2.96, 11.27, 28.62], [3.43, 8.18, 27.83], [4.54, 8.27, 50.46], [2.07, 5.9, 49.92], [2.08, 8.26, 47.74], [4.54, 5.9, 47.7], [4.54, 8.26, 47.86], [2.08, 5.9, 45.45], [4.54, 3.54, 44.84], [2.08, 5.9, 42.33], [4.54, 8.26, 41.72], [4.54, 5.9, 39.5], [2.08, 8.26, 39.5], [2.08, 5.9, 39.5], [4.54, 8.26, 37.27], [2.08, 5.9, 36.66], [4.54, 8.26, 34.15], [2.08, 5.9, 33.54], [2.06, 8.26, 31.56], [4.51, 5.85, 31.13], [4.5, 8.25, 31.49], [1.88, 5.45, 28.82], [4.24, 3.12, 28.23]], "largest_force_eV_per_A": 0.048}, "notes_on_the_results": {"warnings": ["Alone, the slab of GeO₂ has states deep in its gap, as a face that isn't fully reconstructed does. Its bare levels, the dipole and the work may therefore be far from a real surface's, and so may the line-up where the crystals hardly bond.", "The joined cell has rearranged, moving an atom of O in GeO₂ by 1.5 Å and an atom of Sr in Sr₄As₂O by 1.3 Å, and another search could end elsewhere.", "The crystals have begun to react or mix, and the values include that. These atoms have lost at least half of their shortest bonds to their own crystal, and are bonded to the other: 2 Sr of Sr₄As₂O (from O to O).", "Alone, the slab of GeO₂ has rearranged, moving an atom of O by 2.0 Å. Its bare levels are that slab's, and the work is measured against it.", "The method joins the film to the table's slab again only where under 0.5 J/m² of work is left, so this joined cell is the search's own, and may not be the lowest. A lower one would have a higher work, and could have another line-up and dipole.", "The comparison with measurements had each search's own bare slabs and joined cell, so it doesn't test a work that is found this way."]}, "run_times": ["structure search with the learned potential PET-MAD and D3 (171 atoms): 460 s on 16 vCPUs (AMD EPYC).", "r²SCAN+rVV10 potentials and edges of a bulk crystal in our DFT code, 2 runs (7 to 9 atoms): 4 to 9 s each on 16 vCPUs (AMD EPYC, Intel Xeon).", "HSE06 band edges of a bulk crystal in our DFT code, 2 runs (7 to 9 atoms): 8 to 9 s each on 16 vCPUs (AMD EPYC).", "r²SCAN+rVV10 relaxation of a slab in our DFT code, 3 runs (63 to 171 atoms): 145 to 986 s each on 16 vCPUs (Intel Xeon).", "r²SCAN+rVV10 single point of a slab in our DFT code, 3 runs (63 to 171 atoms): 72 to 348 s each on 16 vCPUs (Intel Xeon).", "r²SCAN+rVV10 single point of the table's slab in our DFT code (108 atoms): 56 s on 16 vCPUs (AMD EPYC).", "HSE06 band edges of GeO₂, at listed points and over the zone, in our DFT code (9 atoms): 12 s on 16 vCPUs (Intel Xeon).", "HSE06 band edges of Sr₄As₂O, at listed points and over the zone, in our DFT code (7 atoms): 14 s on 16 vCPUs (AMD EPYC)."]}